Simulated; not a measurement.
{"property": "how strain changes a point defect's energies", "host": "wurtzite GaN", "formula": "GaN", "defect": "Sc on a site of Ga", "symbol": "Sc_Ga", "method": "Plane-wave PAW DFT, in a supercell of 156 sites with one k-point away from Γ, Gaussian smearing of 0.01 eV and no symmetry, at 0 K and without vibrations, dispersion or spin–orbit coupling. Each charge starts from its own lowest site, structure and spin, which a search of many sites, rebonded shapes and random moves had found in r²SCAN and HSE06, without strain and with an older build. HSE06 relaxed the atoms to 0.005 eV/Å without strain, and to 0.01 at each strain of the series. DD-r²SCAN and r²SCAN each moved the atoms again, without strain. Each method has its own lattice and elastic constants, and its cutoff's middle is 510 eV in HSE06, 570 eV in DD-r²SCAN and 570 eV in r²SCAN. DD-r²SCAN is a dielectric-dependent global hybrid on r²SCAN, whose 18.4% of exact exchange is the inverse of r²SCAN's optical permittivity. G₀W₀ gives only the slope of the host's gap, on r²SCAN's orbitals and lattice and among 6×6×2 k-points, and warned that its gap or screening isn't converged. Each relaxed cell was searched for lower electronic states. A strained one starts from the unstrained structure and magnetic order, so another form may come lower under strain. Dipoles come from the stress less the perfect supercell's, averaged over the defect's own symmetry.", "known_error": "Against measurements, and as a share of their mean size, HSE06 missed the volumes of 12 dopants in Si, Ge, GaAs and diamond by 20% on average, the pressure shifts of 16 levels in Si, Ge, GaAs and InP by 19%, and the traceless dipoles of 6 defects in Si and diamond by 26%, with every clear sign right. Most of those levels' shifts are largely the band's own. No other host was checked, and so no oxide or nitride.", "definitions": "Strain and stress are positive in tension. The conventional cell's a lies along x and its b in the plane of x and y, and tensors are listed as xx, yy, zz, yz, xz and xy. The elastic dipole is minus the formation energy's slope in the strain, with the atoms' chemical potentials fixed. The relaxation volume is that energy's slope in the pressure, where 1 Å³ is 6.24 meV/GPa. It's the crystal's change of volume at a fixed number of sites. An atom's listed neighbours are only its nearest, and may leave out bonds that are over about a tenth longer. Under biaxial strain the crystal is a film on the named plane with a free face, and under uniaxial stress a bar along the named direction with free sides, both by linear elasticity. The values hold only for the printed form and its copies under the host's symmetry. Any form on an unlike site or along an unlike bond (basal instead of along c, or the reverse) wasn't strained, though it can lie close in energy and have slopes of the other sign.", "notes": [], "host_crystal": {"space_group": "P6_3mc", "a_b_c_Å": {"HSE06": [3.185, 3.185, 5.178], "DD-r²SCAN": [3.171, 3.171, 5.157], "r²SCAN": [3.184, 3.184, 5.184]}, "volume_per_atom_Å3": {"HSE06": 11.37, "DD-r²SCAN": 11.23, "r²SCAN": 11.38}, "bulk_modulus_GPa": {"HSE06": 199, "DD-r²SCAN": 209, "r²SCAN": 196}, "elastic_constants_in_HSE06_GPa": {"C11": 368, "C12": 134, "C13": 96, "C33": 402, "C44": 101, "C66": 117}, "band_gap_eV": {"HSE06": 3.22, "DD-r²SCAN": 3.81, "r²SCAN": 2.37}, "gap_under_pressure_meV_per_GPa": {"HSE06": 38.6, "DD-r²SCAN": 37.6, "r²SCAN": 35.7, "G₀W₀": 46.2}}, "states": [{"charge": 0, "net_spin_μB": 0, "structure_in_HSE06": {"point_group_within_0.1_Å": "3m", "in_words": "One Sc has 4 N at 2.05 to 2.07 Å, and lies on a site of Ga, which in the perfect crystal has 4 neighbours at a mean 1.95 Å.", "nearest_atoms_Å": ["Sc 0.00 0.00 0.00", "N 1.69 -0.98 -0.63", "N 0.00 1.96 -0.63", "N -1.69 -0.97 -0.63", "N 0.00 0.00 2.07"]}, "Bader_charges_and_volumes_in_HSE06": "Sc +1.95 e and 9.3 Å³; the perfect host's Ga +1.69 e and 9.1 Å³; the perfect host's N -1.69 e and 13.7 Å³", "elastic_dipole_eV": {"HSE06": [7.9, 7.9, 5.1, 0.0, 0.0, 0.0], "DD-r²SCAN": [8.5, 8.5, 5.5, 0.0, 0.0, 0.0], "r²SCAN": [7.8, 7.8, 5.1, 0.0, 0.0, 0.0]}, "relaxation_volume_Å3": {"HSE06": 5.6, "DD-r²SCAN": 5.7, "r²SCAN": 5.6}, "slopes_of_the_formation_energy": {"meV_per_%_of_biaxial_strain": {"(0 0 1)": {"HSE06": -134, "DD-r²SCAN": -143, "r²SCAN": -133}}, "meV_per_%_of_strain_under_uniaxial_stress": {"[1 0 0]": {"HSE06": -45, "DD-r²SCAN": -48, "r²SCAN": -45}}}}], "agreement_of_the_methods": "Each of the defect's volumes and slopes has 3 methods. Of the 3 that aren't close to zero, they agree on every sign, and their range is a median 7% of the largest size.", "series_in_HSE06": {"hydrostatic_pressure": {"volume_change_%": [-1.5, 0.0, 1.5], "pressure_GPa": [3.09, 0.0, -2.88], "band_gap_eV": [3.341, 3.225, 3.11], "charge_0": {"change_in_formation_energy_meV": [106, 0, -103], "mean_distance_from_Sc_to_its_4_nearest_N_Å": [2.047, 2.056, 2.065]}}, "biaxial_strain_on_(0 0 1)": {"strain_%": [-2.0, -1.0, 0.0, 1.0, 2.0], "stress_GPa": [-9.77, -4.71, 0.0, 4.37, 8.4], "volume_change_per_unit_strain": 1.52, "band_gap_eV": [3.321, 3.282, 3.225, 3.094, 2.944], "charge_0": {"change_in_formation_energy_meV": [256, 131, 0, -136, -275], "mean_distance_from_Sc_to_its_4_nearest_N_Å": [2.036, 2.046, 2.056, 2.067, 2.078]}}, "uniaxial_stress_along_[1 0 0]": {"strain_%": [-1.0, 0.0, 1.0], "stress_GPa": [-3.15, 0.0, 3.02], "volume_change_per_unit_strain": 0.52, "band_gap_eV": [3.206, 3.225, 3.166], "charge_0": {"change_in_formation_energy_meV": [44, 0, -48], "mean_distance_from_Sc_to_its_4_nearest_N_Å": [2.053, 2.056, 2.06]}}}, "run_times": ["HSE06 relaxation and search for lower states of the perfect supercell, in the DFT code (156 atoms): 30 s on one H200.", "HSE06 relaxation and search for lower states, in the DFT code (156 atoms): 29 s on one H100.", "HSE06 relaxations and searches for lower states under strain of the perfect supercell, in the DFT code, 3 runs (156 atoms): 46 to 88 s each on one H200.", "HSE06 relaxations and searches for lower states under strain, in the DFT code (156 atoms): 192 s on one H100.", "DD-r²SCAN relaxation and search for lower states of the perfect supercell, in the DFT code (156 atoms): 40 s on one H200.", "DD-r²SCAN relaxation and search for lower states, in the DFT code (156 atoms): 42 s on one H100.", "r²SCAN relaxation and search for lower states of the perfect supercell, in the DFT code (156 atoms): 181 s on 8 vCPUs (AMD EPYC).", "r²SCAN relaxation and search for lower states, in the DFT code (156 atoms): 572 s on 8 vCPUs (Intel Xeon)."]}